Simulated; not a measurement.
{"property": "energy of a planar fault in a random alloy", "host": "Ag", "host_structure": "fcc", "alloy": "Ag(1−x)Pd(x) at x = 0.25", "fault": "midpoint of the slip by 1/6[1 1 -2] on (1 1 1)", "series": ["The midpoint of the slip by 1/6[1 1 -2] on (1 1 1) in fcc Ag(1−x)Pd(x)"], "definition": "The energy is the excess over the same cell before it slips, for each unit of area. The midpoint lies at or near the top of the slip's barrier. It's the mean over six planes, each slipped in turn, with no atoms changing places, and so with no segregation. The alloy is taken as random, in the host's structure, and needn't be stable so.", "method": "r²SCAN, with plane waves and PAW, in a leaning periodic cell of 72 atoms with no vacuum, and one fault in its 14 Å. The cell is a special quasirandom one of our own making, with as many guests in each plane, annealed so that their pairs, and the changes in those on slipping, are near a random alloy's. Its volume and atoms were relaxed. After each slip the atoms and the cell's height relaxed again, with each atomic plane's centre held sideways. The plane waves faded out smoothly about a cutoff of 420 eV, with Gaussian smearing of 0.2 eV, and energies are taken to zero width. It was relaxed on 3×3×2 k-points, and its energy is on 6×6×4. The DFT code's search for lower electronic states ran on each final structure, on the coarser mesh, and included magnetic ones. PBEsol and RPBE repeated every slip as single points on r²SCAN's structures, at 360 and 360 eV. The structures were scaled by 0.988 for PBEsol and 1.026 for RPBE, which brings the pure host to that functional's own volume. There is no spin–orbit coupling, and no vibration or temperature. r²SCAN took 3 such cells, from different seeds, and the energy is their mean. The other methods took the first alone, and add r²SCAN's change from that to the mean. The details below are the first's.", "known_errors": "The energy of slip hasn't been checked against measurements. Denser k-meshes moved three metallic alloys' energies by about 2 mJ/m² or less, which is up to a third of a small one. Six pure metals in this short cell were within 3 mJ/m² of their own records, which is 16% for Ag. Dilute cells from different seeds can be alike, and then understate the error. ", "fault_energy_mJ_per_m2": {"r2SCAN": 127, "PBEsol": 150, "RPBE": 106}, "agreement": "The methods agree on the sign. They span 44, or 34% of their mean size.", "by_cell_r2SCAN_mJ_per_m2": [127, 127, 128], "by_slip_mJ_per_m2": {"r2SCAN": [126, 130, 129, 125, 123, 129], "PBEsol": [150, 152, 151, 148, 149, 150], "RPBE": [106, 108, 108, 105, 104, 107]}, "standard_deviation_of_single_slips_r2SCAN_mJ_per_m2": 2.7, "at_the_fault_r2SCAN": {"on_the_coarser_mesh_mJ_per_m2": 129, "expansion_along_the_normal_ang": 0.06, "bonds_across_a_plane": {"Ag–Ag": {"count": 14.5, "mean_ang": 2.847}, "Ag–Pd": {"count": 9.0, "mean_ang": 2.789}, "Pd–Pd": {"count": 1.5, "mean_ang": 2.776}}}, "before_the_slip_r2SCAN": {"a_ang": 4.05, "a_over_the_host's": 0.9866, "bonds_in_the_cell": {"Ag–Ag": {"count": 242.0, "mean_ang": 2.876}, "Ag–Pd": {"count": 164.0, "mean_ang": 2.849}, "Pd–Pd": {"count": 26.0, "mean_ang": 2.848}}, "mean_bader_charges_e": {"Pd": -0.18, "Ag": 0.06}, "cell_ang": [[8.591, -4.96, 0.0], [0.0, 9.92, 0.0], [0.0, 0.0, 14.029]], "atoms_ang": ["Pd 1.443 0.839 1.159", "Ag 2.892 3.261 1.155", "Pd 4.304 0.813 1.161", "Pd 5.719 3.299 1.171", "Ag 7.137 0.820 1.138", "Ag -0.039 8.297 1.185", "Ag 1.433 5.798 1.165", "Ag 2.847 -1.623 1.178", "Ag 4.292 5.782 1.210", "Ag 5.720 -1.650 1.177", "Ag 7.141 -4.143 1.202", "Ag 0.038 3.296 1.133", "Ag 2.879 1.641 3.495", "Ag 4.336 4.150 3.526", "Ag 5.721 1.668 3.476", "Pd 7.142 4.157 3.519", "Ag -0.003 6.627 3.500", "Ag 1.408 -0.823 3.500", "Pd 2.869 6.614 3.512", "Ag 4.289 -0.865 3.514", "Pd 5.713 -3.310 3.535", "Ag 7.160 -0.850 3.497", "Ag -0.006 1.644 3.498", "Ag 1.460 4.148 3.510", "Ag -0.016 0.008 5.869", "Ag 1.467 2.472 5.884", "Ag 2.864 0.001 5.860", "Pd 4.297 2.496 5.843", "Ag 5.698 0.013 5.840", "Ag 7.131 2.514 5.824", "Ag -0.007 4.953 5.845", "Ag 1.462 7.424 5.829", "Ag 2.912 4.949 5.854", "Pd 4.294 -2.493 5.828", "Pd 5.741 4.978 5.833", "Ag 7.122 -2.501 5.841", "Pd 1.437 0.823 8.208", "Pd 2.854 3.297 8.212", "Ag 4.256 0.874 8.183", "Ag 5.705 3.341 8.156", "Ag 7.153 0.842 8.183", "Ag 0.022 8.295 8.199", "Ag 1.440 5.753 8.186", "Ag 2.867 -1.646 8.181", "Ag 4.316 5.773 8.160", "Ag 5.723 -1.660 8.172", "Pd 7.168 -4.135 8.173", "Ag 0.006 3.264 8.192", "Pd 2.848 1.660 10.512", "Pd 4.283 4.123 10.507", "Ag 5.691 1.670 10.527", "Ag 7.158 4.132 10.510", "Ag 0.013 6.618 10.535", "Pd 1.453 -0.825 10.520", "Ag 2.880 6.611 10.515", "Ag 4.282 -0.793 10.536", "Ag 5.738 -3.332 10.502", "Ag 7.155 -0.812 10.548", "Ag 0.033 1.617 10.508", "Ag 1.450 4.101 10.541", "Ag 0.017 0.019 12.866", "Pd 1.427 2.481 12.849", "Ag 2.862 0.034 12.860", "Ag 4.284 2.459 12.850", "Pd 5.732 -0.012 12.868", "Ag 7.148 2.455 12.870", "Pd 0.003 4.960 12.860", "Ag 1.425 7.447 12.849", "Ag 2.846 4.941 12.855", "Ag 4.309 -2.468 12.863", "Ag 5.710 4.938 12.866", "Ag 7.181 -2.457 12.856"]}, "run_times": ["r²SCAN relaxation of the perfect crystal, in the DFT code (1 atoms): 11 s on 8 vCPUs (AMD EPYC).", "r²SCAN relaxation and single point of the perfect alloy, in the DFT code, 3 runs (72 atoms): 905 to 1,433 s each on 16 vCPUs (Intel Xeon).", "r²SCAN relaxation and single point of the alloy, slipped on one plane, in the DFT code, 18 runs (72 atoms): 628 to 1,821 s each on 16 vCPUs (AMD EPYC, AMD EPYC 9755, Intel Xeon).", "PBEsol search for the perfect crystal's volume, in the DFT code (1 atoms): 5 s on 8 vCPUs (AMD EPYC).", "PBEsol single points on r²SCAN's structures, in the DFT code, 7 runs (72 atoms): 247 to 809 s each on 16 vCPUs (AMD EPYC 9755, Intel Xeon).", "RPBE search for the perfect crystal's volume, in the DFT code (1 atoms): 6 s on 8 vCPUs (AMD EPYC).", "RPBE single points on r²SCAN's structures, in the DFT code, 7 runs (72 atoms): 229 to 1,027 s each on 16 vCPUs (AMD EPYC, AMD EPYC 9755, Intel Xeon, Intel Xeon 6975P-C)."]}